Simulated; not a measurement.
{"series": "Thermal ALD on ZrSi₂(021) with SiH3CH3", "what_changes": "the metal's precursor", "about": "These values are gathered from the members' own records, and the series may have further members that aren't given here. A pair of members is compared in the methods that have both. The methods disagree on it if two put it in opposite orders, each by more than any stated margin, and it's otherwise too close to tell if one is within that margin. Signs are counted likewise. A percentage is null where the mean size is within the margin. Agreement between methods doesn't show that they're right.", "quantities": [{"quantity": "the lowest temperature at which one dose of the precursor by itself leaves a C atom a nm² in broken ligands, in K", "methods_and_checks": ["Our own mean-field simulations of thermal ALD on one face of the film, every 25 °C from 50 to 650 °C, with rate constants from plane-wave DFT: rev-vdW-DF2's structures and vibrations, and each functional's single points. Doses are 10 Pa of the precursor for 2 s and 100 Pa of each co-reactant for 10 s. optB88-vdW is close kin to rev-vdW-DF2, and RPBE has no dispersion, which can give a molecule a false barrier to landing. The model has only the film's own surface and buries free carbon only where a quantity says so, so it can miss the decomposition that ends a real window. It assumes that by-products never return, so that an uphill cycle can run, that a dose of Si or B limits itself, and that just one layer of a compound film can react in a cycle, and mixes freely. It also assumes that H and a co-reactant's own species don't crowd the precursor's, though in DFT's layers they do. Many windows rest on that, so a note gives rev-vdW-DF2's value with shared crowding where it differs. Each cycle has its own list of steps, whose choice can change a carbon-bearing precursor's growth hundreds of times, and decide whether there is any. A full layer can jam, since a step's products need their whole size in it, which can give a false lack of growth. Growth can be very sensitive to those sizes: making one residue 7% smaller cut one cycle's a hundredfold, and giving fragments that differ only in H their own sizes, in place of one, moved some onsets by over 200 K, in several functionals alike. Growth counts as the film's where it's near its composition, the precursor doesn't go on depositing with its residues, and no one foreign solid stays favoured, with over one atom a nm² of its foreign elements on the face, through all the doses (in unlimited growth, the precursor's) of the last cycle, or of most of the last ones where they swing. One usually is after some dose, so a real film may be impure. Growth doesn't count as self-limited where a longer dose of the precursor, or of a co-reactant with Al or Zn, was found to raise the deposit steeply, to several layers. All four functionals put every checked deposition from a halide, a carbonyl or RuO4 too far uphill, by about half of its enthalpy's mean size, so a lack of growth, or etching, may be false even where they agree. This model missed our pass mark against published processes (70% of each outcome right, and temperatures within 50 K, better than guessing their median and 75% in order). So did an earlier version, whose cases guided its changes. It ran at its own doses, on flat faces, and is fitted to no case, but wasn't built blind to any. Growth counted, self-limited or not, at any temperature that the paper tried, unless one foreign solid stayed favoured. The figures are rev-vdW-DF2's. Its new cases are too few for a pass. Of 6 processes that grew the metal, it grew it in 3, but all of those are just old cases with one more dose. In 6 that grew an oxide or a nitride, it grew no metal, but nothing else either. For 7 precursors, its temperatures of decomposition were a mean 219 K from the published ones (42% of the absolute temperature; +162 K with its sign), or 120 K (23%; +40 K) if their carbon can become graphite, against 85 K for guessing their median. Many of the published ones are only upper bounds, and one is disputed. On the old cases, which are no test of the changes, it grew the metal in 19 of the 24 that did (RPBE in 4, and rev-vdW-DF2 in 2 if every adsorbate crowds every other), and wrongly in 3 of the 11 that didn't. It was off by 78 K (16%; +58 K) in 18 lowest reported temperatures of growth, against 47 K for guessing, and by 267 K (50%; +255 K) in 8 of decomposition, or 126 K (24%; +37 K) with graphite, against 86 K. Temperatures outside 50 to 650 °C count as those ends, and without graphite 9 of the 15 precursors didn't decompose below 650 °C. Most of the processes that grew the metal burn the ligands of Ru, Rh or Ir, and none confirms the model's growth from a chloride, or of a silicide or an aluminide. The model also missed our pass mark on published processes for Co, Cu, Ni, Pt, W and four nitrides, with no silicide or aluminide among them. They were listed beforehand, but the model was then changed after runs on closely related cycles, and a few weren't calculated. In rev-vdW-DF2 it grew the metal in 13 of 15 that did (7 if every adsorbate crowds every other, and 4 in RPBE), though two of those were only a Cu precursor's own decomposition. The count stayed at 13 until more of nitrogen's steps were added, which made it 14, but that came after these results had been seen, so the gain is no test. It grew the metal in just 2 of 12 more that had been set aside as poorer tests. It grew a conducting nitride in 2 of 10 that did, and only from 450 °C. Of 28 that gave an oxide, another nitride or nothing, it wrongly grew the conductor in 11 (4 with that crowding), and nothing in 14. With O₂ or O₃ as the only co-reactant, all 12 processes of Co, Cu, Ni and W really gave oxides, but it gave the metal in 7. It was off by a mean 122 K (23% of the absolute temperature; +89 K with its sign) in 11 lowest reported temperatures of growth, most of all on the nitrides, against 79 K for guessing their median. In 11 temperatures of decomposition, many only bounds and none on Cu or Ni, it was off by 264 K (51%; +264 K), or 135 K (26%; +84 K) with graphite, against 66 K. Those figures count as 650 °C the 2 that didn't grow below that, and the 7 that didn't decompose (1 with graphite)."], "members": [{"member": "Zr(CH3)2Cp2", "note": "None up to 923 K in RPBE. Perhaps lower in rev-vdW-DF2, r²SCAN+rVV10 and optB88-vdW. The precursor's carbon has no sink in the model's main runs, so any that stays shuts the face, and limits the growth by assumption. A lack of deposition by the precursor alone, or a window's upper end, is therefore no sign that it's stable. In the other limit, if its carbon can also become graphite with no barrier, which may be too easy, the precursor alone first goes on depositing at 500 °C in rev-vdW-DF2. Only bare C atoms and chains become graphite, so any other fragments can jam the face, and delay that by over 100 K.", "rev-vdW-DF2": 323.0, "r²SCAN+rVV10": 323.0, "optB88-vdW": 323.0}, {"member": "Zr(CH3O)(MeCp)2(CH3)", "note": "None up to 923 K in RPBE. Perhaps lower in rev-vdW-DF2, r²SCAN+rVV10 and optB88-vdW. With shared crowding, 398 K. The precursor's carbon has no sink in the model's main runs, so any that stays shuts the face, and limits the growth by assumption. A lack of deposition by the precursor alone, or a window's upper end, is therefore no sign that it's stable. In the other limit, if its carbon can also become graphite with no barrier, which may be too easy, the precursor alone first goes on depositing at 500 °C in rev-vdW-DF2. Only bare C atoms and chains become graphite, so any other fragments can jam the face, and delay that by over 100 K.", "rev-vdW-DF2": 323.0, "r²SCAN+rVV10": 323.0, "optB88-vdW": 323.0}, {"member": "Zr(N(CH3)2)3Cp", "note": "None up to 923 K in RPBE. Perhaps lower in rev-vdW-DF2. With shared crowding, 373 K. The precursor's carbon has no sink in the model's main runs, so any that stays shuts the face, and limits the growth by assumption. A lack of deposition by the precursor alone, or a window's upper end, is therefore no sign that it's stable. In the other limit, if its carbon can also become graphite with no barrier, which may be too easy, the precursor alone still stops up to 650 °C in rev-vdW-DF2. Other residues, or fragments that don't reach bare C, can still shut the face, so that is no sign of stability either.", "rev-vdW-DF2": 323.0, "r²SCAN+rVV10": 348.0, "optB88-vdW": 348.0}, {"member": "Zr(N(CH3)2)4", "note": "None up to 923 K in RPBE. Perhaps lower in rev-vdW-DF2, r²SCAN+rVV10 and optB88-vdW. Any metal from the precursor by itself grows at this compound face's rates, though it would soon cover the face, so such growth may be false. The precursor's carbon has no sink in the model's main runs, so any that stays shuts the face, and limits the growth by assumption. A lack of deposition by the precursor alone, or a window's upper end, is therefore no sign that it's stable. In the other limit, if its carbon can also become graphite with no barrier, which may be too easy, the precursor alone first goes on depositing at 225 °C in rev-vdW-DF2. Only bare C atoms and chains become graphite, so any other fragments can jam the face, and delay that by over 100 K.", "rev-vdW-DF2": 323.0, "r²SCAN+rVV10": 323.0, "optB88-vdW": 323.0}, {"member": "ZrCp2Cl2", "note": "None up to 923 K in RPBE. Perhaps lower in rev-vdW-DF2, r²SCAN+rVV10 and optB88-vdW. The precursor's carbon has no sink in the model's main runs, so any that stays shuts the face, and limits the growth by assumption. A lack of deposition by the precursor alone, or a window's upper end, is therefore no sign that it's stable. In the other limit, if its carbon can also become graphite with no barrier, which may be too easy, the precursor alone first goes on depositing at 400 °C in rev-vdW-DF2. Only bare C atoms and chains become graphite, so any other fragments can jam the face, and delay that by over 100 K.", "rev-vdW-DF2": 323.0, "r²SCAN+rVV10": 323.0, "optB88-vdW": 323.0}, {"member": "ZrCpCl3", "note": "None up to 923 K in RPBE. With shared crowding, 648 K. The precursor's carbon has no sink in the model's main runs, so any that stays shuts the face, and limits the growth by assumption. A lack of deposition by the precursor alone, or a window's upper end, is therefore no sign that it's stable. In the other limit, if its carbon can also become graphite with no barrier, which may be too easy, the precursor alone first goes on depositing at 450 °C in rev-vdW-DF2. Only bare C atoms and chains become graphite, so any other fragments can jam the face, and delay that by over 100 K.", "rev-vdW-DF2": 623.0, "r²SCAN+rVV10": 673.0, "optB88-vdW": 623.0}], "agreement": {"margin": 25.0, "all methods": {"on_each_member's_sign": {"agree": 6, "disagree": 0}, "on_each_pair's_order": {"agree": 5, "disagree": 0, "too_close_to_tell": 10}}, "r²SCAN+rVV10 against rev-vdW-DF2": {"on_each_member's_sign": {"agree": 6, "disagree": 0}, "on_each_pair's_order": {"agree": 5, "disagree": 0, "too_close_to_tell": 10}, "mean_difference": 12.5, "mean_absolute_difference_as_percent_of_the_mean_size": 3.4, "mean_absolute_difference_in_changes_between_members_as_percent_of_their_mean_size": 21.7}, "optB88-vdW against rev-vdW-DF2": {"on_each_member's_sign": {"agree": 6, "disagree": 0}, "on_each_pair's_order": {"agree": 5, "disagree": 0, "too_close_to_tell": 10}, "mean_difference": 4.17, "mean_absolute_difference_as_percent_of_the_mean_size": 1.1, "mean_absolute_difference_in_changes_between_members_as_percent_of_their_mean_size": 8.3}}}, {"quantity": "the lowest temperature at which the precursor by itself goes on depositing if its carbon can also become graphite with no barrier, in K", "methods_and_checks": ["Our own mean-field simulations of thermal ALD on one face of the film, every 25 °C from 50 to 650 °C, with rate constants from plane-wave DFT: rev-vdW-DF2's structures and vibrations, and each functional's single points. Doses are 10 Pa of the precursor for 2 s and 100 Pa of each co-reactant for 10 s. optB88-vdW is close kin to rev-vdW-DF2, and RPBE has no dispersion, which can give a molecule a false barrier to landing. The model has only the film's own surface and buries free carbon only where a quantity says so, so it can miss the decomposition that ends a real window. It assumes that by-products never return, so that an uphill cycle can run, that a dose of Si or B limits itself, and that just one layer of a compound film can react in a cycle, and mixes freely. It also assumes that H and a co-reactant's own species don't crowd the precursor's, though in DFT's layers they do. Many windows rest on that, so a note gives rev-vdW-DF2's value with shared crowding where it differs. Each cycle has its own list of steps, whose choice can change a carbon-bearing precursor's growth hundreds of times, and decide whether there is any. A full layer can jam, since a step's products need their whole size in it, which can give a false lack of growth. Growth can be very sensitive to those sizes: making one residue 7% smaller cut one cycle's a hundredfold, and giving fragments that differ only in H their own sizes, in place of one, moved some onsets by over 200 K, in several functionals alike. Growth counts as the film's where it's near its composition, the precursor doesn't go on depositing with its residues, and no one foreign solid stays favoured, with over one atom a nm² of its foreign elements on the face, through all the doses (in unlimited growth, the precursor's) of the last cycle, or of most of the last ones where they swing. One usually is after some dose, so a real film may be impure. Growth doesn't count as self-limited where a longer dose of the precursor, or of a co-reactant with Al or Zn, was found to raise the deposit steeply, to several layers. All four functionals put every checked deposition from a halide, a carbonyl or RuO4 too far uphill, by about half of its enthalpy's mean size, so a lack of growth, or etching, may be false even where they agree. This model missed our pass mark against published processes (70% of each outcome right, and temperatures within 50 K, better than guessing their median and 75% in order). So did an earlier version, whose cases guided its changes. It ran at its own doses, on flat faces, and is fitted to no case, but wasn't built blind to any. Growth counted, self-limited or not, at any temperature that the paper tried, unless one foreign solid stayed favoured. The figures are rev-vdW-DF2's. Its new cases are too few for a pass. Of 6 processes that grew the metal, it grew it in 3, but all of those are just old cases with one more dose. In 6 that grew an oxide or a nitride, it grew no metal, but nothing else either. For 7 precursors, its temperatures of decomposition were a mean 219 K from the published ones (42% of the absolute temperature; +162 K with its sign), or 120 K (23%; +40 K) if their carbon can become graphite, against 85 K for guessing their median. Many of the published ones are only upper bounds, and one is disputed. On the old cases, which are no test of the changes, it grew the metal in 19 of the 24 that did (RPBE in 4, and rev-vdW-DF2 in 2 if every adsorbate crowds every other), and wrongly in 3 of the 11 that didn't. It was off by 78 K (16%; +58 K) in 18 lowest reported temperatures of growth, against 47 K for guessing, and by 267 K (50%; +255 K) in 8 of decomposition, or 126 K (24%; +37 K) with graphite, against 86 K. Temperatures outside 50 to 650 °C count as those ends, and without graphite 9 of the 15 precursors didn't decompose below 650 °C. Most of the processes that grew the metal burn the ligands of Ru, Rh or Ir, and none confirms the model's growth from a chloride, or of a silicide or an aluminide. The model also missed our pass mark on published processes for Co, Cu, Ni, Pt, W and four nitrides, with no silicide or aluminide among them. They were listed beforehand, but the model was then changed after runs on closely related cycles, and a few weren't calculated. In rev-vdW-DF2 it grew the metal in 13 of 15 that did (7 if every adsorbate crowds every other, and 4 in RPBE), though two of those were only a Cu precursor's own decomposition. The count stayed at 13 until more of nitrogen's steps were added, which made it 14, but that came after these results had been seen, so the gain is no test. It grew the metal in just 2 of 12 more that had been set aside as poorer tests. It grew a conducting nitride in 2 of 10 that did, and only from 450 °C. Of 28 that gave an oxide, another nitride or nothing, it wrongly grew the conductor in 11 (4 with that crowding), and nothing in 14. With O₂ or O₃ as the only co-reactant, all 12 processes of Co, Cu, Ni and W really gave oxides, but it gave the metal in 7. It was off by a mean 122 K (23% of the absolute temperature; +89 K with its sign) in 11 lowest reported temperatures of growth, most of all on the nitrides, against 79 K for guessing their median. In 11 temperatures of decomposition, many only bounds and none on Cu or Ni, it was off by 264 K (51%; +264 K), or 135 K (26%; +84 K) with graphite, against 66 K. Those figures count as 650 °C the 2 that didn't grow below that, and the 7 that didn't decompose (1 with graphite)."], "members": [{"member": "Zr(CH3)2Cp2", "note": "No temperature can be given in RPBE. The precursor's carbon has no sink in the model's main runs, so any that stays shuts the face, and limits the growth by assumption. A lack of deposition by the precursor alone, or a window's upper end, is therefore no sign that it's stable. In the other limit, if its carbon can also become graphite with no barrier, which may be too easy, the precursor alone first goes on depositing at 500 °C in rev-vdW-DF2. Only bare C atoms and chains become graphite, so any other fragments can jam the face, and delay that by over 100 K.", "rev-vdW-DF2": 773.0, "r²SCAN+rVV10": 798.0, "optB88-vdW": 748.0}, {"member": "Zr(CH3O)(MeCp)2(CH3)", "note": "No temperature can be given in RPBE. With shared crowding, 798 K. The precursor's carbon has no sink in the model's main runs, so any that stays shuts the face, and limits the growth by assumption. A lack of deposition by the precursor alone, or a window's upper end, is therefore no sign that it's stable. In the other limit, if its carbon can also become graphite with no barrier, which may be too easy, the precursor alone first goes on depositing at 500 °C in rev-vdW-DF2. Only bare C atoms and chains become graphite, so any other fragments can jam the face, and delay that by over 100 K.", "rev-vdW-DF2": 773.0, "r²SCAN+rVV10": 848.0, "optB88-vdW": 798.0}, {"member": "Zr(N(CH3)2)3Cp", "note": "No temperature can be given in rev-vdW-DF2 and RPBE. The precursor's carbon has no sink in the model's main runs, so any that stays shuts the face, and limits the growth by assumption. A lack of deposition by the precursor alone, or a window's upper end, is therefore no sign that it's stable. In the other limit, if its carbon can also become graphite with no barrier, which may be too easy, the precursor alone still stops up to 650 °C in rev-vdW-DF2. Other residues, or fragments that don't reach bare C, can still shut the face, so that is no sign of stability either.", "r²SCAN+rVV10": 823.0, "optB88-vdW": 748.0}, {"member": "Zr(N(CH3)2)4", "note": "No temperature can be given in RPBE. With shared crowding, 748 K. Any metal from the precursor by itself grows at this compound face's rates, though it would soon cover the face, so such growth may be false. The precursor's carbon has no sink in the model's main runs, so any that stays shuts the face, and limits the growth by assumption. A lack of deposition by the precursor alone, or a window's upper end, is therefore no sign that it's stable. In the other limit, if its carbon can also become graphite with no barrier, which may be too easy, the precursor alone first goes on depositing at 225 °C in rev-vdW-DF2. Only bare C atoms and chains become graphite, so any other fragments can jam the face, and delay that by over 100 K.", "rev-vdW-DF2": 498.0, "r²SCAN+rVV10": 548.0, "optB88-vdW": 498.0}, {"member": "ZrCp2Cl2", "note": "No temperature can be given in RPBE. The precursor's carbon has no sink in the model's main runs, so any that stays shuts the face, and limits the growth by assumption. A lack of deposition by the precursor alone, or a window's upper end, is therefore no sign that it's stable. In the other limit, if its carbon can also become graphite with no barrier, which may be too easy, the precursor alone first goes on depositing at 400 °C in rev-vdW-DF2. Only bare C atoms and chains become graphite, so any other fragments can jam the face, and delay that by over 100 K.", "rev-vdW-DF2": 673.0, "r²SCAN+rVV10": 723.0, "optB88-vdW": 673.0}, {"member": "ZrCpCl3", "note": "No temperature can be given in RPBE. With shared crowding, 748 K. The precursor's carbon has no sink in the model's main runs, so any that stays shuts the face, and limits the growth by assumption. A lack of deposition by the precursor alone, or a window's upper end, is therefore no sign that it's stable. In the other limit, if its carbon can also become graphite with no barrier, which may be too easy, the precursor alone first goes on depositing at 450 °C in rev-vdW-DF2. Only bare C atoms and chains become graphite, so any other fragments can jam the face, and delay that by over 100 K.", "rev-vdW-DF2": 723.0, "r²SCAN+rVV10": 773.0, "optB88-vdW": 698.0}], "agreement": {"margin": 25.0, "all methods": {"on_each_member's_sign": {"agree": 6, "disagree": 0}, "on_each_pair's_order": {"agree": 10, "disagree": 0, "too_close_to_tell": 5}}, "optB88-vdW against r²SCAN+rVV10": {"on_each_member's_sign": {"agree": 6, "disagree": 0}, "on_each_pair's_order": {"agree": 11, "disagree": 0, "too_close_to_tell": 4}, "mean_difference": -58.3, "mean_absolute_difference_as_percent_of_the_mean_size": 7.8, "mean_absolute_difference_in_changes_between_members_as_percent_of_their_mean_size": 11.0}, "rev-vdW-DF2 against r²SCAN+rVV10": {"on_each_member's_sign": {"agree": 5, "disagree": 0}, "on_each_pair's_order": {"agree": 8, "disagree": 0, "too_close_to_tell": 2}, "mean_difference": -50.0, "mean_absolute_difference_as_percent_of_the_mean_size": 6.8, "mean_absolute_difference_in_changes_between_members_as_percent_of_their_mean_size": 14.8}}}, {"quantity": "the width of the film's window of self-limited growth up to 400 °C, in K (25 for each temperature in it)", "methods_and_checks": ["Our own mean-field simulations of thermal ALD on one face of the film, every 25 °C from 50 to 650 °C, with rate constants from plane-wave DFT: rev-vdW-DF2's structures and vibrations, and each functional's single points. Doses are 10 Pa of the precursor for 2 s and 100 Pa of each co-reactant for 10 s. optB88-vdW is close kin to rev-vdW-DF2, and RPBE has no dispersion, which can give a molecule a false barrier to landing. The model has only the film's own surface and buries free carbon only where a quantity says so, so it can miss the decomposition that ends a real window. It assumes that by-products never return, so that an uphill cycle can run, that a dose of Si or B limits itself, and that just one layer of a compound film can react in a cycle, and mixes freely. It also assumes that H and a co-reactant's own species don't crowd the precursor's, though in DFT's layers they do. Many windows rest on that, so a note gives rev-vdW-DF2's value with shared crowding where it differs. Each cycle has its own list of steps, whose choice can change a carbon-bearing precursor's growth hundreds of times, and decide whether there is any. A full layer can jam, since a step's products need their whole size in it, which can give a false lack of growth. Growth can be very sensitive to those sizes: making one residue 7% smaller cut one cycle's a hundredfold, and giving fragments that differ only in H their own sizes, in place of one, moved some onsets by over 200 K, in several functionals alike. Growth counts as the film's where it's near its composition, the precursor doesn't go on depositing with its residues, and no one foreign solid stays favoured, with over one atom a nm² of its foreign elements on the face, through all the doses (in unlimited growth, the precursor's) of the last cycle, or of most of the last ones where they swing. One usually is after some dose, so a real film may be impure. Growth doesn't count as self-limited where a longer dose of the precursor, or of a co-reactant with Al or Zn, was found to raise the deposit steeply, to several layers. All four functionals put every checked deposition from a halide, a carbonyl or RuO4 too far uphill, by about half of its enthalpy's mean size, so a lack of growth, or etching, may be false even where they agree. This model missed our pass mark against published processes (70% of each outcome right, and temperatures within 50 K, better than guessing their median and 75% in order). So did an earlier version, whose cases guided its changes. It ran at its own doses, on flat faces, and is fitted to no case, but wasn't built blind to any. Growth counted, self-limited or not, at any temperature that the paper tried, unless one foreign solid stayed favoured. The figures are rev-vdW-DF2's. Its new cases are too few for a pass. Of 6 processes that grew the metal, it grew it in 3, but all of those are just old cases with one more dose. In 6 that grew an oxide or a nitride, it grew no metal, but nothing else either. For 7 precursors, its temperatures of decomposition were a mean 219 K from the published ones (42% of the absolute temperature; +162 K with its sign), or 120 K (23%; +40 K) if their carbon can become graphite, against 85 K for guessing their median. Many of the published ones are only upper bounds, and one is disputed. On the old cases, which are no test of the changes, it grew the metal in 19 of the 24 that did (RPBE in 4, and rev-vdW-DF2 in 2 if every adsorbate crowds every other), and wrongly in 3 of the 11 that didn't. It was off by 78 K (16%; +58 K) in 18 lowest reported temperatures of growth, against 47 K for guessing, and by 267 K (50%; +255 K) in 8 of decomposition, or 126 K (24%; +37 K) with graphite, against 86 K. Temperatures outside 50 to 650 °C count as those ends, and without graphite 9 of the 15 precursors didn't decompose below 650 °C. Most of the processes that grew the metal burn the ligands of Ru, Rh or Ir, and none confirms the model's growth from a chloride, or of a silicide or an aluminide. The model also missed our pass mark on published processes for Co, Cu, Ni, Pt, W and four nitrides, with no silicide or aluminide among them. They were listed beforehand, but the model was then changed after runs on closely related cycles, and a few weren't calculated. In rev-vdW-DF2 it grew the metal in 13 of 15 that did (7 if every adsorbate crowds every other, and 4 in RPBE), though two of those were only a Cu precursor's own decomposition. The count stayed at 13 until more of nitrogen's steps were added, which made it 14, but that came after these results had been seen, so the gain is no test. It grew the metal in just 2 of 12 more that had been set aside as poorer tests. It grew a conducting nitride in 2 of 10 that did, and only from 450 °C. Of 28 that gave an oxide, another nitride or nothing, it wrongly grew the conductor in 11 (4 with that crowding), and nothing in 14. With O₂ or O₃ as the only co-reactant, all 12 processes of Co, Cu, Ni and W really gave oxides, but it gave the metal in 7. It was off by a mean 122 K (23% of the absolute temperature; +89 K with its sign) in 11 lowest reported temperatures of growth, most of all on the nitrides, against 79 K for guessing their median. In 11 temperatures of decomposition, many only bounds and none on Cu or Ni, it was off by 264 K (51%; +264 K), or 135 K (26%; +84 K) with graphite, against 66 K. Those figures count as 650 °C the 2 that didn't grow below that, and the 7 that didn't decompose (1 with graphite)."], "members": [{"member": "Zr(CH3)2Cp2", "note": "The precursor's carbon has no sink in the model's main runs, so any that stays shuts the face, and limits the growth by assumption. A lack of deposition by the precursor alone, or a window's upper end, is therefore no sign that it's stable. In the other limit, if its carbon can also become graphite with no barrier, which may be too easy, the precursor alone first goes on depositing at 500 °C in rev-vdW-DF2. Only bare C atoms and chains become graphite, so any other fragments can jam the face, and delay that by over 100 K.", "rev-vdW-DF2": 0.0, "r²SCAN+rVV10": 0.0, "optB88-vdW": 0.0, "RPBE": 0.0}, {"member": "Zr(CH3O)(MeCp)2(CH3)", "note": "The precursor's carbon has no sink in the model's main runs, so any that stays shuts the face, and limits the growth by assumption. A lack of deposition by the precursor alone, or a window's upper end, is therefore no sign that it's stable. In the other limit, if its carbon can also become graphite with no barrier, which may be too easy, the precursor alone first goes on depositing at 500 °C in rev-vdW-DF2. Only bare C atoms and chains become graphite, so any other fragments can jam the face, and delay that by over 100 K.", "rev-vdW-DF2": 0.0, "r²SCAN+rVV10": 0.0, "optB88-vdW": 0.0, "RPBE": 0.0}, {"member": "Zr(N(CH3)2)3Cp", "note": "The precursor's carbon has no sink in the model's main runs, so any that stays shuts the face, and limits the growth by assumption. A lack of deposition by the precursor alone, or a window's upper end, is therefore no sign that it's stable. In the other limit, if its carbon can also become graphite with no barrier, which may be too easy, the precursor alone still stops up to 650 °C in rev-vdW-DF2. Other residues, or fragments that don't reach bare C, can still shut the face, so that is no sign of stability either.", "rev-vdW-DF2": 0.0, "r²SCAN+rVV10": 0.0, "optB88-vdW": 0.0, "RPBE": 0.0}, {"member": "Zr(N(CH3)2)4", "note": "Any metal from the precursor by itself grows at this compound face's rates, though it would soon cover the face, so such growth may be false. The precursor's carbon has no sink in the model's main runs, so any that stays shuts the face, and limits the growth by assumption. A lack of deposition by the precursor alone, or a window's upper end, is therefore no sign that it's stable. In the other limit, if its carbon can also become graphite with no barrier, which may be too easy, the precursor alone first goes on depositing at 225 °C in rev-vdW-DF2. Only bare C atoms and chains become graphite, so any other fragments can jam the face, and delay that by over 100 K.", "rev-vdW-DF2": 0.0, "r²SCAN+rVV10": 0.0, "optB88-vdW": 0.0, "RPBE": 0.0}, {"member": "ZrBr4", "rev-vdW-DF2": 0.0, "r²SCAN+rVV10": 0.0, "optB88-vdW": 0.0, "RPBE": 0.0}, {"member": "ZrCl4", "rev-vdW-DF2": 0.0, "r²SCAN+rVV10": 0.0, "optB88-vdW": 0.0, "RPBE": 0.0}, {"member": "ZrCp2Cl2", "note": "The precursor's carbon has no sink in the model's main runs, so any that stays shuts the face, and limits the growth by assumption. A lack of deposition by the precursor alone, or a window's upper end, is therefore no sign that it's stable. In the other limit, if its carbon can also become graphite with no barrier, which may be too easy, the precursor alone first goes on depositing at 400 °C in rev-vdW-DF2. Only bare C atoms and chains become graphite, so any other fragments can jam the face, and delay that by over 100 K.", "rev-vdW-DF2": 0.0, "r²SCAN+rVV10": 0.0, "optB88-vdW": 0.0, "RPBE": 0.0}, {"member": "ZrCpCl3", "note": "The precursor's carbon has no sink in the model's main runs, so any that stays shuts the face, and limits the growth by assumption. A lack of deposition by the precursor alone, or a window's upper end, is therefore no sign that it's stable. In the other limit, if its carbon can also become graphite with no barrier, which may be too easy, the precursor alone first goes on depositing at 450 °C in rev-vdW-DF2. Only bare C atoms and chains become graphite, so any other fragments can jam the face, and delay that by over 100 K.", "rev-vdW-DF2": 0.0, "r²SCAN+rVV10": 0.0, "optB88-vdW": 0.0, "RPBE": 0.0}, {"member": "ZrF4", "note": "ZrF3 leaves as fast as its vapour pressure in the model allows at 525 °C in r²SCAN+rVV10. That rate is an upper bound, and the pressure can be several powers of ten off, so any etching, onset or end of growth there is unsure. In rev-vdW-DF2 ZrF4's dose is over 10,000 times its vapour pressure at 50 to 225 °C, so it would probably just condense there. The model doesn't let it, so any growth there may be false.", "rev-vdW-DF2": 0.0, "r²SCAN+rVV10": 0.0, "optB88-vdW": 0.0, "RPBE": 0.0}, {"member": "ZrI4", "rev-vdW-DF2": 0.0, "r²SCAN+rVV10": 0.0, "optB88-vdW": 0.0, "RPBE": 0.0}], "agreement": {"margin": 25.0, "all methods but RPBE": {"on_each_member's_sign": {"agree": 0, "disagree": 0, "too_close_to_tell": 10}, "on_each_pair's_order": {"agree": 0, "disagree": 0, "too_close_to_tell": 45}}, "all methods": {"on_each_member's_sign": {"agree": 0, "disagree": 0, "too_close_to_tell": 10}, "on_each_pair's_order": {"agree": 0, "disagree": 0, "too_close_to_tell": 45}}, "r²SCAN+rVV10 against rev-vdW-DF2": {"on_each_member's_sign": {"agree": 0, "disagree": 0, "too_close_to_tell": 10}, "on_each_pair's_order": {"agree": 0, "disagree": 0, "too_close_to_tell": 45}, "mean_difference": 0.0, "mean_absolute_difference_as_percent_of_the_mean_size": null, "mean_absolute_difference_in_changes_between_members_as_percent_of_their_mean_size": null}, "optB88-vdW against rev-vdW-DF2": {"on_each_member's_sign": {"agree": 0, "disagree": 0, "too_close_to_tell": 10}, "on_each_pair's_order": {"agree": 0, "disagree": 0, "too_close_to_tell": 45}, "mean_difference": 0.0, "mean_absolute_difference_as_percent_of_the_mean_size": null, "mean_absolute_difference_in_changes_between_members_as_percent_of_their_mean_size": null}, "RPBE against rev-vdW-DF2": {"on_each_member's_sign": {"agree": 0, "disagree": 0, "too_close_to_tell": 10}, "on_each_pair's_order": {"agree": 0, "disagree": 0, "too_close_to_tell": 45}, "mean_difference": 0.0, "mean_absolute_difference_as_percent_of_the_mean_size": null, "mean_absolute_difference_in_changes_between_members_as_percent_of_their_mean_size": null}}}]}